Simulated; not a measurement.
{"material": "Pm-3m ScRh₃(111) on P-3m1 PtS₂(0001)", "family": "metals on semiconductors and insulators", "design": {"substrate": "PtS2", "film": "ScRh3", "fit": 1}, "method": "One abrupt interface between two stoichiometric slabs in vacuum, at 0 K, with the film strained to the substrate. Indices are on the axes of each space group's standard setting. Each crystal was relaxed beforehand in r²SCAN+rVV10 in VASP. The learned potential PET-MAD ranked its faces and endings, and with D3 chose the arrangement, and but for magnetic metals and some other magnets set the film's thinning and inner displacements and each slab's far face, which DFT holds as they are. r²SCAN+rVV10 in our DFT code (PAW, 480 eV, dipole correction) relaxed up to 6 Å on each side of the interface, and the same atoms of each slab alone, for up to three pairs of endings. The values are those of the pair with the highest work of separation less the cost of its two cuts, which is the potential's less what the bare slabs gain in DFT. Band edges are those of the unstrained bulk crystals in HSE06, plus any spin–orbit shift from r²SCAN in VASP, lined up by the atoms' potentials in each slab's middle, and followed to the interface along any field there.", "check_against_measurements": {"summary": "The barriers were compared with published measurements on 249 pairs, whatever face was measured and with a pair's two barriers related by its measured gap, and were 0.45 eV off for electrons and 0.53 for holes (root mean square), with the largest misses on wide gaps. Their differences between two substrates under one metal beat predicting none, though for electrons only narrowly without the gaps of over 5 eV, but those between two metals on one substrate didn't: they were 0.44 eV off against 0.38, though 70% of those measured at 0.2 eV or more had the right sign. The works were compared with those of 62 pairs, mostly from liquid drops on ceramics or glass and then raised by 28% (the median by which the solid metals' calculated surface energies exceed their liquids' measured surface tensions), and were 0.76 J/m² too high on average, most of all on nitrides, SiC and diamond, and their differences were worse than predicting none (1.04 against 0.54 J/m²). The dipole is unchecked. Where two metals' barriers were calculated to differ by 0.65 eV or more, the measured difference was typically a third of that, so a ranking of metals is the calculation's, and may not hold in real contacts. The 25 electron barriers that were calculated at 0.6 eV or less, with 1.5 eV or more for holes, were 0.5 eV too low on average. About a fifth of the library was added after this comparison: most of its magnets, ordered alloys and semimetals, every crystal of over 24 atoms, and those with Pr, Nd or a noble gas. Eleven electron barriers with those metals, seven of them Cr's, were then 0.77 eV off, or 0.43 without Cr on BN, which was 2.2 eV too low. Three more were stopped unfinished.", "properties": {"electron barrier": {"bar": "missed, with an error in a change of substrate of 0.63 eV, against a bar of 0.40 and 1.31 for predicting no change", "least_change_taken_as_resolved": "0.65 eV"}, "hole barrier": {"bar": "missed, with an error in a change of substrate of 0.80 eV, against a bar of 0.40 and 1.71 for predicting no change", "least_change_taken_as_resolved": "0.8 eV"}}, "failed": {"a barrier's change between two metals on one substrate": "an error of 0.44 eV, against a bar of 0.40 and 0.38 for predicting no change", "work of separation": "an error in a change of 1.04 J/m², against a bar of 0.45 and 0.54 for predicting no change"}}, "known_limit": "Against measurements of liquid metals on crystals with a gap, this method's works of separation did worse than predicting no change. They are those of ideal, clean faces, and can be many times the measured ones, above all on diamond, SiC and nitrides.", "warnings": ["Nothing tests how far the two crystals would react in time, or whether this interface could be grown. Other faces, endings or oxygen contents can give very different values."], "substrate": {"formula": "PtS2", "space_group": "P-3m1", "lattice_lengths_A": [3.556, 3.556, 5.094], "face": "(0001)", "cells_in_the_ending": 1, "outer_planes_before_relaxing": "S, Pt at 1.2 Å, S at 2.5 Å", "on_the_relaxed_bare_face": "each element's outermost atom lies at a depth of 0.0 Å for S and 1.2 Å for Pt", "hse06_gap_eV": 1.2, "r2scan_rvv10_gap_without_spin_orbit_coupling_eV": 0.73, "spin_orbit_coupling_included": true, "bare_ionisation_energy_eV": 5.98, "bare_electron_affinity_eV": 4.78}, "film": {"formula": "ScRh3", "space_group": "Pm-3m", "lattice_lengths_A": [3.891, 3.891, 3.891], "face": "(111)", "cells_in_the_ending": 1, "outer_planes_before_relaxing": "ScRh₃, ScRh₃ at 2.2 Å", "on_the_relaxed_bare_face": "each element's outermost atom lies at a depth of 0.0 Å for Sc and 0.1 Å for Rh", "note": "The lattice lengths are the unstrained crystal's, and the bare levels the strained film's.", "bare_work_function_eV": 4.34}, "fit": "3 cells of ScRh₃(111) on 7 of PtS₂(0001), with [11-2] along [5-4-10], in 76.7 Å² and 177 atoms; the film is strained by −1.3% and −1.3% in the plane and +0.9% along its normal", "values": {"electron_barrier_eV": 0.64, "hole_barrier_eV": 0.56, "work_of_separation_J_per_m2": 2.05, "shortest_distance_across_A": 2.28, "interface_dipole_eV": -1.08}, "standard_errors": {}, "definitions": {"electron_barrier_eV": "The substrate's conduction edge less the Fermi level.", "hole_barrier_eV": "The Fermi level less the substrate's valence edge.", "work_of_separation_J_per_m2": "The energy to part the interface into two relaxed slabs, with the film still strained.", "shortest_distance_across_A": "The shortest distance between an atom of the substrate and one of the film.", "interface_dipole_eV": "How far joining raises the film's levels against the substrate's, from where a common vacuum level puts them."}, "search": ["the learned potential PET-MAD, with D3's dispersion, relaxed 32 placings, and has a work of separation of 2.33 J/m² for this one", "PtS₂ ends, before relaxing and in one cell of its face, in S, Pt at 1.2 Å, S at 2.5 Å", "ScRh₃ ends, before relaxing and in one cell of its face, in ScRh₃, ScRh₃ at 2.2 Å"], "other_endings": [], "bonding": "shortest distance across 2.28 Å (Rh–S, the film's atom first); contacts within 1.17 times their covalent radii and 0.7 Å of both atoms' shortest: Rh–S 15.7 per nm² at 2.28–2.66 Å, Sc–S 7.8 per nm² at 2.50–3.00 Å, Sc–Pt 1.3 per nm² at 3.22 Å", "structure": {"cell_A": [[-1.778, 9.239, 0.0], [-7.112, -6.159, 0.0], [0.0, 0.0, 50.4]], "symbols": "S Pt S S Pt S S Pt S S Pt S S Pt S S Pt S S Pt S S Pt S S Pt S S Pt S S Pt S S Pt S S Pt S S Pt S S Pt S S Pt S S Pt S S Pt S S Pt S S Pt S S Pt S S Pt S S Pt S S Pt S S Pt S S Pt S S Pt S S Pt S S Pt S S Pt S S Pt S S Pt S S Pt S S Pt S S Pt S Sc Rh Rh Rh Sc Rh Rh Rh Sc Rh Rh Rh Sc Rh Rh Rh Sc Rh Rh Rh Sc Rh Rh Rh Sc Rh Rh Rh Sc Rh Rh Rh Sc Rh Rh Rh Sc Rh Rh Rh Sc Rh Rh Rh Sc Rh Rh Rh Sc Rh Rh Rh Sc Rh Rh Rh Sc Rh Rh Rh Sc Rh Rh Rh Sc Rh Rh Rh Sc Rh Rh Rh", "substrate_atoms": 105, "positions_from_the_learned_potential_A": [[-3.56, -2.06, 7.11], [-5.34, -3.09, 8.35], [-5.34, -1.03, 9.56], [-3.56, -2.05, 12.19], [-5.33, -3.08, 13.42], [-5.33, -1.03, 14.64], [-3.56, -2.05, 17.29], [-5.33, -3.08, 18.51], [-5.33, -1.03, 19.74], [-3.56, -2.05, 22.38], [-5.33, -3.08, 23.61], [-5.33, -1.03, 24.83], [-3.6, -2.1, 27.48], [-5.33, -3.08, 28.79], [-5.38, -1.0, 30.02], [-5.34, 1.02, 7.11], [-7.12, -0.01, 8.35], [-7.12, 2.05, 9.56], [-5.33, 1.03, 12.19], [-7.11, -0.0, 13.42], [-7.11, 2.05, 14.64], [-5.33, 1.03, 17.29], [-7.11, -0.0, 18.51], [-7.11, 2.05, 19.74], [-5.33, 1.03, 22.38], [-7.11, -0.0, 23.61], [-7.11, 2.05, 24.83], [-5.39, 1.0, 27.38], [-7.12, 0.01, 28.68], [-7.03, 2.07, 29.96], [-1.78, 1.02, 7.11], [-3.56, -0.01, 8.35], [-3.56, 2.05, 9.56], [-1.78, 1.03, 12.19], [-3.56, -0.0, 13.42], [-3.56, 2.05, 14.64], [-1.78, 1.03, 17.29], [-3.56, -0.0, 18.51], [-3.56, 2.05, 19.74], [-1.78, 1.03, 22.38], [-3.56, -0.0, 23.61], [-3.56, 2.05, 24.83], [-1.73, 0.99, 27.38], [-3.59, -0.02, 28.57], [-3.55, 2.05, 29.67], [-3.56, 4.1, 7.11], [-5.34, 3.07, 8.35], [-5.34, 5.13, 9.56], [-3.56, 4.11, 12.19], [-5.33, 3.08, 13.42], [-5.33, 5.13, 14.64], [-3.56, 4.11, 17.29], [-5.33, 3.08, 18.51], [-5.33, 5.13, 19.74], [-3.56, 4.11, 22.38], [-5.33, 3.08, 23.61], [-5.33, 5.13, 24.83], [-3.55, 4.16, 27.37], [-5.33, 3.11, 28.57], [-5.28, 5.16, 30.01], [-7.12, 4.1, 7.11], [-1.78, 9.23, 8.35], [-7.12, -4.11, 9.56], [-7.11, 4.11, 12.19], [0.0, 0.0, 13.42], [-7.11, -4.11, 14.64], [-7.11, 4.11, 17.29], [0.0, 0.0, 18.51], [-7.11, -4.11, 19.74], [-7.11, 4.11, 22.38], [0.0, 0.0, 23.61], [-7.11, -4.11, 24.83], [-7.12, 4.16, 27.48], [-1.79, 9.22, 28.67], [-7.11, -4.17, 30.01], [-7.12, -2.06, 7.11], [-1.78, 3.07, 8.35], [-1.78, 5.13, 9.56], [-7.11, -2.05, 12.19], [-1.78, 3.08, 13.42], [-1.78, 5.13, 14.64], [-7.11, -2.05, 17.29], [-1.78, 3.08, 18.51], [-1.78, 5.13, 19.74], [-7.11, -2.05, 22.38], [-1.78, 3.08, 23.61], [-1.78, 5.13, 24.83], [-7.05, -2.08, 27.48], [-1.75, 3.05, 28.57], [-1.81, 5.05, 29.95], [-1.78, 7.18, 7.11], [-3.56, 6.15, 8.35], [-1.78, -1.03, 9.56], [-1.78, 7.19, 12.19], [-3.56, 6.16, 13.42], [-1.78, -1.03, 14.64], [-1.78, 7.19, 17.29], [-3.56, 6.16, 18.51], [-1.78, -1.03, 19.74], [-1.78, 7.19, 22.38], [-3.56, 6.16, 23.61], [-1.78, -1.03, 24.83], [-1.78, 7.18, 27.45], [-3.54, 6.15, 28.67], [-1.84, -0.97, 29.96], [-2.95, -1.03, 43.29], [-6.51, -4.11, 43.2], [-2.05, 1.54, 43.2], [-2.06, 8.74, 43.19], [-0.58, 1.03, 40.98], [-4.13, -2.04, 41.01], [-3.26, 7.7, 41.01], [-3.24, 0.5, 41.01], [-5.32, -3.08, 38.76], [-1.76, -0.0, 38.76], [-4.43, -0.51, 38.76], [-0.87, 2.57, 38.76], [-2.95, -1.04, 36.5], [-6.51, -4.1, 36.48], [-2.05, 1.54, 36.52], [-2.06, 8.72, 36.48], [-0.55, 1.03, 34.25], [-4.13, -2.06, 34.21], [-3.24, 7.69, 34.23], [-3.23, 0.5, 34.29], [-3.54, 2.05, 32.16], [-1.81, -0.04, 32.05], [-4.44, -0.5, 32.04], [-4.44, 6.67, 31.81], [-6.5, 3.08, 43.29], [-2.95, 6.16, 43.2], [-5.61, 5.65, 43.2], [-3.84, 3.6, 43.19], [-4.14, 5.14, 40.98], [-7.68, 2.06, 41.01], [-5.03, 2.57, 41.01], [-6.8, 4.61, 41.01], [-1.76, 7.19, 38.76], [-5.32, 4.11, 38.76], [-7.99, 3.59, 38.76], [-4.43, 6.67, 38.76], [-6.52, 3.09, 36.5], [-2.95, 6.16, 36.49], [-5.62, 5.64, 36.48], [-3.84, 3.59, 36.52], [-4.15, 5.15, 34.24], [-7.69, 2.05, 34.23], [-5.03, 2.56, 34.29], [-6.81, 4.62, 34.2], [-5.32, -3.08, 31.95], [-5.3, 4.11, 32.04], [-7.98, 3.6, 31.82], [-6.21, 1.6, 32.05], [-1.17, 4.11, 43.29], [-4.73, 1.02, 43.2], [-7.39, 0.51, 43.2], [-5.62, -1.53, 43.19], [-5.91, 0.0, 40.98], [-2.35, 3.09, 41.01], [-6.81, -2.56, 41.01], [-1.47, 5.64, 41.01], [-3.54, 2.05, 38.76], [-7.1, -1.03, 38.76], [-2.65, 4.62, 38.76], [-6.21, 1.54, 38.76], [-1.16, 4.12, 36.5], [-4.73, 1.02, 36.52], [-7.39, 0.51, 36.49], [-5.61, -1.54, 36.48], [-5.92, -0.02, 34.24], [-2.35, 3.09, 34.29], [-6.79, -2.56, 34.21], [-1.46, 5.64, 34.23], [-1.76, 7.18, 32.02], [-7.09, -1.03, 31.83], [-2.59, 4.6, 32.05], [-0.88, 2.55, 32.05]], "relaxed_positions_A": [[-3.56, -2.06, 7.11], [-5.34, -3.09, 8.35], [-5.34, -1.03, 9.56], [-3.56, -2.05, 12.19], [-5.33, -3.08, 13.42], [-5.33, -1.03, 14.64], [-3.56, -2.05, 17.29], [-5.33, -3.08, 18.51], [-5.33, -1.03, 19.74], [-3.56, -2.05, 22.38], [-5.33, -3.08, 23.61], [-5.33, -1.03, 24.83], [-3.61, -2.06, 27.45], [-5.33, -3.08, 28.76], [-5.44, -1.01, 30.05], [-5.34, 1.02, 7.11], [-7.12, -0.01, 8.35], [-7.12, 2.05, 9.56], [-5.33, 1.03, 12.19], [-7.11, 0.0, 13.42], [-7.11, 2.05, 14.64], [-5.33, 1.03, 17.29], [-7.11, 0.0, 18.51], [-7.11, 2.05, 19.74], [-5.33, 1.03, 22.38], [-7.11, 0.0, 23.61], [-7.11, 2.05, 24.83], [-5.38, 0.98, 27.38], [-7.14, 0.01, 28.64], [-7.07, 2.06, 29.94], [-1.78, 1.02, 7.11], [-3.56, -0.01, 8.35], [-3.56, 2.05, 9.56], [-1.78, 1.03, 12.19], [-3.56, 0.0, 13.42], [-3.56, 2.05, 14.64], [-1.78, 1.03, 17.29], [-3.56, 0.0, 18.51], [-3.56, 2.05, 19.74], [-1.78, 1.03, 22.38], [-3.56, 0.0, 23.61], [-3.56, 2.05, 24.83], [-1.73, 1.02, 27.36], [-3.58, -0.01, 28.58], [-3.56, 2.05, 29.69], [-3.56, 4.1, 7.11], [-5.34, 3.07, 8.35], [-5.34, 5.13, 9.56], [-3.56, 4.11, 12.19], [-5.33, 3.08, 13.42], [-5.33, 5.13, 14.64], [-3.56, 4.11, 17.29], [-5.33, 3.08, 18.51], [-5.33, 5.13, 19.74], [-3.56, 4.11, 22.38], [-5.33, 3.08, 23.61], [-5.33, 5.13, 24.83], [-3.59, 4.16, 27.38], [-5.34, 3.11, 28.59], [-5.26, 5.23, 30.05], [-7.12, 4.1, 7.11], [-1.78, 9.23, 8.35], [-7.12, -4.11, 9.56], [-7.11, 4.11, 12.19], [0.0, 0.0, 13.42], [-7.11, -4.11, 14.64], [-7.11, 4.11, 17.29], [0.0, 0.0, 18.51], [-7.11, -4.11, 19.74], [-7.11, 4.11, 22.38], [0.0, 0.0, 23.61], [-7.11, -4.11, 24.83], [-7.09, 4.16, 27.45], [-1.78, 9.22, 28.61], [-7.06, -4.22, 30.03], [-7.12, -2.06, 7.11], [-1.78, 3.07, 8.35], [-1.78, 5.13, 9.56], [-7.11, -2.05, 12.19], [-1.78, 3.08, 13.42], [-1.78, 5.13, 14.64], [-7.11, -2.05, 17.29], [-1.78, 3.08, 18.51], [-1.78, 5.13, 19.74], [-7.11, -2.05, 22.38], [-1.78, 3.08, 23.61], [-1.78, 5.13, 24.83], [-7.08, -2.09, 27.46], [-1.76, 3.07, 28.58], [-1.82, 5.09, 29.93], [-1.78, 7.18, 7.11], [-3.56, 6.15, 8.35], [-1.78, -1.03, 9.56], [-1.78, 7.19, 12.19], [-3.56, 6.16, 13.42], [-1.78, -1.03, 14.64], [-1.78, 7.19, 17.29], [-3.56, 6.16, 18.51], [-1.78, -1.03, 19.74], [-1.78, 7.19, 22.38], [-3.56, 6.16, 23.61], [-1.78, -1.03, 24.83], [-1.78, 7.18, 27.39], [-3.54, 6.17, 28.63], [-1.8, -0.97, 29.92], [-2.94, -1.03, 43.3], [-6.51, -4.11, 43.21], [-2.05, 1.53, 43.21], [-2.06, 8.73, 43.21], [-0.58, 1.02, 40.99], [-4.12, -2.05, 41.03], [-3.25, 7.7, 41.03], [-3.24, 0.5, 41.03], [-5.32, -3.08, 38.77], [-1.76, -0.01, 38.77], [-4.43, -0.52, 38.77], [-0.87, 2.56, 38.77], [-2.94, -1.05, 36.52], [-6.51, -4.11, 36.48], [-2.05, 1.53, 36.52], [-2.06, 8.73, 36.5], [-0.55, 1.02, 34.22], [-4.13, -2.06, 34.22], [-3.24, 7.69, 34.25], [-3.23, 0.5, 34.31], [-3.53, 2.05, 32.19], [-1.81, -0.05, 32.04], [-4.43, -0.5, 32.04], [-4.45, 6.67, 31.83], [-6.5, 3.08, 43.3], [-2.95, 6.15, 43.21], [-5.61, 5.64, 43.21], [-3.84, 3.6, 43.21], [-4.13, 5.13, 40.99], [-7.68, 2.06, 41.03], [-5.03, 2.56, 41.03], [-6.8, 4.6, 41.03], [-1.76, 7.18, 38.77], [-5.32, 4.1, 38.77], [-7.98, 3.59, 38.77], [-4.43, 6.67, 38.77], [-6.52, 3.08, 36.53], [-2.95, 6.14, 36.5], [-5.61, 5.63, 36.47], [-3.84, 3.6, 36.52], [-4.14, 5.15, 34.21], [-7.69, 2.04, 34.25], [-5.03, 2.56, 34.31], [-6.8, 4.61, 34.22], [-5.32, -3.09, 31.98], [-5.3, 4.09, 32.02], [-7.97, 3.59, 31.81], [-6.2, 1.59, 32.04], [-1.17, 4.1, 43.3], [-4.73, 1.02, 43.21], [-7.38, 0.51, 43.21], [-5.61, -1.53, 43.21], [-5.91, -0.0, 40.99], [-2.35, 3.08, 41.03], [-6.81, -2.57, 41.03], [-1.46, 5.63, 41.03], [-3.54, 2.05, 38.77], [-7.09, -1.03, 38.77], [-2.65, 4.61, 38.77], [-6.2, 1.53, 38.77], [-1.15, 4.11, 36.52], [-4.73, 1.01, 36.52], [-7.38, 0.52, 36.49], [-5.6, -1.53, 36.48], [-5.92, -0.02, 34.22], [-2.35, 3.09, 34.31], [-6.79, -2.57, 34.22], [-1.47, 5.65, 34.26], [-1.75, 7.18, 32.08], [-7.09, -1.05, 31.84], [-2.58, 4.59, 32.05], [-0.88, 2.54, 32.03]], "largest_force_eV_per_A": 0.022}, "run_times": ["structure search with the learned potential PET-MAD and D3 (177 atoms): 421 s on 16 vCPUs (AMD EPYC).", "r²SCAN+rVV10 potentials and edges of a bulk crystal in our DFT code (3 atoms): 4 s on 16 vCPUs (AMD EPYC).", "HSE06 band edges of a bulk crystal in our DFT code (3 atoms): 6 s on 16 vCPUs (Intel Xeon).", "r²SCAN+rVV10 relaxation of a slab in our DFT code, 3 runs (72 to 177 atoms): 45 to 679 s each on 16 vCPUs (Intel Xeon).", "r²SCAN+rVV10 single point of a slab in our DFT code (177 atoms): 464 s on 60 vCPUs (Intel Xeon).", "r²SCAN+rVV10 single point of a slab in our DFT code, 2 runs (72 to 105 atoms): 99 to 189 s each on 16 vCPUs (Intel Xeon)."]}